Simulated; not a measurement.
{"formula": "ZrRuIn5", "space_group": "P4/mmm", "property": "plasma frequency and Fermi velocity", "method": {"name": "r²SCAN", "program": "The DFT code and BoltzTraP2 26.3.1", "known_error": "In our tests on 28 metals, its plasma frequencies missed the measured ones by 13% in the median and were mostly too high, most of all in the magnets Fe and FeSn, at 1.7 and 2.6 times the measured."}, "notes": ["BoltzTraP2 interpolated the bands from 144 irreducible k-points. The sums over the Fermi surface are at 300 K, without spin–orbit coupling. The plasma frequency is Drude's, unscreened. All electrons are taken to have one mean free path λ, which isn't calculated. Correlations that make electrons heavier are left out."], "values": {"plasma_frequency_eV": 4.64, "rms_fermi_velocity_1e5_m_per_s": 6.74, "resistivity_times_mean_free_path_1e-16_ohm_m2": 16.5, "lowest_plasma_frequency_eV": 4.34, "highest_plasma_frequency_eV": 4.78, "resistivity_times_mean_free_path_along_best_axis_1e-16_ohm_m2": 15.4, "resistivity_times_mean_free_path_along_worst_axis_1e-16_ohm_m2": 19.4}, "structure": {"cell": {"a": 4.532, "c": 7.373}, "sites": [["Zr", "1a", 0, 0, 0], ["Ru", "1b", 0, 0, 0.5], ["In", "1c", 0.5, 0.5, 0], ["In", "4i", 0, 0.5, 0.2973]], "relaxed_in": "r²SCAN", "starting_structure": "a guess, made by putting other elements into a known structure and scaling its cell"}, "ground_state": {"method": "r²SCAN", "program": "dft", "energy_above_hull_meV_per_atom": 48, "magnetic_order": "none"}, "notes_on_the_results": {"notes": ["The plasma frequency is 4.78 eV in the ab plane and 4.34 along c, with a root mean square of 4.64. On their own k-mesh, these sums have 0.39 states per eV and atom at the Fermi level.", "The resistivity times λ is 15.4 × 10⁻¹⁶ Ω m² in the ab plane and 19.4 along c, with a harmonic mean of 16.5."]}, "run_times": {"this_property": ["r²SCAN single point with band energies, 2 runs (7 atoms, 294 k-points): 14 s (bands at 63 k-points) and 16 s (bands at 144 k-points) on 4 vCPUs (AMD EPYC).", "r²SCAN single point with band energies (7 atoms, 294 k-points, bands at 320 k-points): 10 s on 16 vCPUs (AMD EPYC).", "BoltzTraP2, band interpolation and Boltzmann transport, 2 runs (7 atoms, 4 bands): 7 s (63 irreducible k-points) and 7 s (144 irreducible k-points) on 4 vCPUs (AMD EPYC).", "Together these used 5.6 vCPU-minutes."]}}